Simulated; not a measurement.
{"material": "Ia-3 Lu₂O₃(100) on I4/mmm Ba₂HfS₄(001)", "family": "junctions of semiconductors and insulators", "design": {"substrate": "Ba2HfS4", "film": "Lu2O3", "fit": 1}, "method": "One abrupt interface between two stoichiometric slabs in vacuum, at 0 K, with the film strained to the substrate. Indices are on the axes of each space group's standard setting. Each crystal was relaxed beforehand in r²SCAN+rVV10 in VASP. The learned potential PET-MAD ranked its faces and endings, and with D3 chose the arrangement, and but for magnetic metals and some other magnets set the film's thinning and inner displacements and each slab's far face, which DFT holds as they are. r²SCAN+rVV10 in our DFT code (PAW, 480 eV, dipole correction) relaxed up to 6 Å on each side of the interface, and the same atoms of each slab alone, for up to three pairs of endings. The values are those of the pair with the highest work of separation less the cost of its two cuts, which is the potential's less what the bare slabs gain in DFT. Band edges are those of the unstrained bulk crystals in HSE06, plus any spin–orbit shift from r²SCAN in VASP, lined up by the atoms' potentials in each slab's middle, and followed to the interface along any field there.", "check_against_measurements": {"summary": "The valence offsets were compared with published measurements on 103 pairs, whatever face was measured, and the conduction offsets on 40, many of them derived from measured gaps. They were 0.91 and 0.93 eV off (root mean square). Half of the valence offsets were within 0.38 eV, but 19 missed by over 1 eV, and the worst by 3.9 eV. Sorted afterwards, those with a face that is said to be made neutral by a partly filled plane, or with a warning of a field, did no better than predicting no change, and those with a gap of over 6 eV were about 1.2 eV off. The work and the dipole are unchecked. About a fifth of the library was added after this comparison: most of its magnets, ordered alloys and semimetals, every crystal of over 24 atoms, and those with Pr, Nd or a noble gas.", "properties": {"valence offset": {"bar": "missed, with a mean error in a change of 0.92 eV, against a bar of 0.35 and 1.76 for predicting no change", "least_change_taken_as_resolved": "0.95 eV"}, "conduction offset": {"bar": "missed, with a mean error in a change of 0.70 eV, against a bar of 0.35 and 1.42 for predicting no change", "least_change_taken_as_resolved": "0.95 eV"}}}, "warnings": ["The 4f electrons of Lu are held in the core, as for a trivalent atom, by pslibrary's PAW files with an added f projector that was set by agreement with VASP.", "Only those faces of Lu₂O₃ that have small cells were tried, so it may have one of lower energy.", "Nothing tests how far the two crystals would react in time, or whether this interface could be grown. Other faces, endings or oxygen contents can give very different values."], "caution": "Some of these results are doubtful; see the notes after them.", "substrate": {"formula": "Ba2HfS4", "space_group": "I4/mmm", "face": "(001)", "cells_in_the_ending": 1, "outer_planes_before_relaxing": "S, Ba at 0.3 Å, HfS₂ at 2.6 Å", "on_the_relaxed_bare_face": "each element's outermost atom lies at a depth of 0.0 Å for S, 0.4 Å for Ba and 2.5 Å for Hf", "hse06_gap_eV": 1.62, "r2scan_rvv10_gap_without_spin_orbit_coupling_eV": 1.15, "spin_orbit_coupling_included": true, "bare_ionisation_energy_eV": 4.91, "bare_electron_affinity_eV": 3.28}, "film": {"formula": "Lu2O3", "space_group": "Ia-3", "face": "(100)", "cells_in_the_ending": 1, "outer_planes_before_relaxing": "O, Lu₂ at 1.2 Å, Lu₂ at 1.6 Å, O₇ at 2.4 Å (the cut goes through a plane of O₈, and leaves it partly filled, with O)", "on_the_relaxed_bare_face": "each element's outermost atom lies at a depth of 0.0 Å for O and 1.0 Å for Lu", "note": "The lattice lengths are the unstrained crystal's, and the bare levels the strained film's.", "hse06_gap_eV": 5.72, "r2scan_rvv10_gap_without_spin_orbit_coupling_eV": 4.64, "spin_orbit_coupling_included": true, "bare_ionisation_energy_eV": 6.36, "bare_electron_affinity_eV": 0.65}, "fit": "1 cell of Lu₂O₃(100) on 4 of Ba₂HfS₄(001), with [010] along [010], in 96.9 Å² and 244 atoms; the film is strained by −3.9% and −3.9% in the plane and +4.0% along its normal", "values": {"valence_offset_eV": -1.21, "conduction_offset_eV": 2.89, "work_of_separation_J_per_m2": 1.21, "shortest_distance_across_A": 2.32, "interface_dipole_eV": 0.25, "alignment": "straddling (type I), with the lower conduction edge in Ba₂HfS₄ and the higher valence edge in Ba₂HfS₄"}, "standard_errors": {}, "definitions": {"valence_offset_eV": "The film's valence edge less the substrate's.", "conduction_offset_eV": "The film's conduction edge less the substrate's.", "work_of_separation_J_per_m2": "The energy to part the interface into two relaxed slabs, with the film still strained.", "shortest_distance_across_A": "The shortest distance between an atom of the substrate and one of the film.", "interface_dipole_eV": "How far joining raises the film's levels against the substrate's, from where a common vacuum level puts them."}, "search": ["the learned potential PET-MAD, with D3's dispersion, relaxed 32 placings of 2 pairs of endings, and has a work of separation of 1.22 J/m² for this one", "Ba₂HfS₄ ends, before relaxing and in one cell of its face, in S, Ba at 0.3 Å, HfS₂ at 2.6 Å", "Lu₂O₃ ends, before relaxing and in one cell of its face, in O, Lu₂ at 1.2 Å, Lu₂ at 1.6 Å, O₇ at 2.4 Å (the cut goes through a plane of O₈, and leaves it partly filled, with O)"], "other_endings": ["in the same DFT with Lu₂O₃ ending in O₂, Lu₂ at 1.2 Å, Lu₂ at 1.6 Å, O₆ at 2.4 Å (the cut goes through a plane of O₈, and leaves it partly filled, with O₂), which ranks 0.25 J/m² behind: valence offset −1.76 eV, conduction offset +2.33 eV, dipole +0.82 eV and work of separation 1.10 J/m², with a bare ionisation energy of 7.49 eV for Lu₂O₃ and O–Ba nearest across (its joined cell's furthest atom, of Ba, moved 2.16 Å; less sure, for states deep in a bare slab's gap, a rearranged joined cell, a rearranged bare slab and the start of a reaction or of mixing)"], "bonding": "shortest distance across 2.32 Å (O–Ba, the film's atom first); contacts within 1.17 times their covalent radii and 0.7 Å of both atoms' shortest: O–Ba 6.2 per nm² at 2.32–2.79 Å, Lu–S 6.2 per nm² at 2.66–3.19 Å", "structure": {"cell_A": [[9.844, 0.0, 0.0], [0.0, 9.844, 0.0], [0.0, 0.0, 60.48]], "symbols": "S Ba Hf S S Ba S S Ba Hf S S Ba S S Ba Hf S S Ba S S Ba Hf S S Ba S S Ba Hf S S Ba S S Ba Hf S S Ba S S Ba Hf S S Ba S S Ba Hf S S Ba S S Ba Hf S S Ba S S Ba Hf S S Ba S S Ba Hf S S Ba S S Ba Hf S S Ba S O Lu Lu Lu Lu O O O O O O O O O O O Lu Lu Lu Lu Lu Lu Lu Lu O O O O O O O O O O O O Lu Lu Lu Lu Lu Lu Lu Lu O O O O O O O O O O O O Lu Lu Lu Lu Lu Lu Lu Lu O O O O O O O O O O O O Lu Lu Lu Lu Lu Lu Lu Lu O O O O O O O O O O O O Lu Lu Lu Lu Lu Lu Lu Lu O O O O O O O O O O O O Lu Lu Lu Lu Lu Lu Lu Lu O O O O O O O O O O O O Lu Lu Lu Lu Lu Lu Lu Lu O O O O O O O O O O O Lu Lu Lu Lu O", "substrate_atoms": 84, "positions_from_the_learned_potential_A": [[4.92, 4.92, 7.65], [2.46, 2.46, 8.07], [4.92, 4.92, 10.17], [2.46, 4.92, 10.21], [4.93, 2.46, 10.21], [2.46, 2.46, 12.44], [4.92, 4.92, 12.76], [2.46, 2.46, 15.52], [4.92, 4.92, 15.84], [2.46, 2.46, 18.08], [4.92, 2.46, 18.08], [2.46, 4.92, 18.08], [0.0, 0.0, 20.31], [2.46, 2.46, 20.63], [4.92, 4.92, 23.39], [2.46, 2.46, 23.71], [0.02, 9.83, 25.87], [2.44, 0.15, 26.21], [0.0, 2.45, 25.88], [2.18, 0.86, 29.46], [9.32, 9.74, 28.55], [4.92, 9.84, 7.65], [2.46, 7.38, 8.07], [4.92, 9.84, 10.17], [2.46, 9.84, 10.21], [4.93, 7.38, 10.21], [2.46, 7.38, 12.44], [4.92, 9.84, 12.76], [2.46, 7.38, 15.52], [4.92, 9.84, 15.84], [2.46, 7.38, 18.08], [4.92, 7.38, 18.08], [2.46, 9.84, 18.08], [0.0, 4.92, 20.31], [2.46, 7.38, 20.63], [4.92, 9.84, 23.39], [2.46, 7.38, 23.71], [0.07, 4.92, 25.93], [2.49, 4.75, 26.26], [0.16, 7.38, 25.86], [2.61, 5.84, 29.63], [9.45, 5.02, 28.53], [9.84, 4.92, 7.65], [7.39, 2.46, 8.07], [0.0, 4.92, 10.17], [7.38, 4.92, 10.21], [0.0, 2.46, 10.21], [7.38, 2.46, 12.44], [9.84, 4.92, 12.76], [7.38, 2.46, 15.52], [9.84, 4.92, 15.84], [7.38, 2.46, 18.08], [9.84, 2.46, 18.08], [7.38, 4.92, 18.08], [4.92, 0.0, 20.31], [7.38, 2.46, 20.63], [9.84, 4.92, 23.39], [7.38, 2.46, 23.71], [4.85, 0.04, 25.89], [7.35, 0.0, 25.74], [5.0, 2.47, 25.78], [7.52, 2.46, 27.8], [5.15, 0.52, 28.56], [9.84, 9.84, 7.65], [7.39, 7.38, 8.07], [0.0, 9.84, 10.17], [7.38, 9.84, 10.21], [0.0, 7.38, 10.21], [7.38, 7.38, 12.44], [9.84, 9.84, 12.76], [7.38, 7.38, 15.52], [9.84, 9.84, 15.84], [7.38, 7.38, 18.08], [9.84, 7.38, 18.08], [7.38, 9.84, 18.08], [4.92, 4.92, 20.31], [7.38, 7.38, 20.63], [9.84, 9.84, 23.39], [7.38, 7.38, 23.71], [4.9, 4.89, 25.87], [7.39, 4.9, 25.7], [4.71, 7.39, 26.06], [7.39, 7.35, 27.5], [5.44, 4.63, 28.62], [0.95, 1.79, 52.83], [1.98, 6.37, 51.54], [2.01, 0.44, 51.79], [4.9, 7.86, 51.34], [9.72, 2.77, 51.34], [2.89, 8.22, 52.26], [8.21, 1.45, 50.47], [1.5, 4.42, 50.71], [6.3, 6.49, 50.61], [0.72, 7.22, 50.21], [3.54, 1.11, 50.65], [5.0, 3.28, 49.81], [8.52, 4.2, 50.12], [5.86, 9.09, 50.05], [1.08, 1.56, 50.07], [3.57, 6.64, 50.16], [2.72, 3.0, 49.4], [7.11, 2.85, 49.26], [7.2, 7.71, 49.08], [2.28, 7.86, 48.8], [5.14, 5.3, 49.17], [9.39, 0.66, 48.92], [4.63, 0.57, 48.99], [0.11, 5.28, 49.07], [6.03, 1.51, 47.83], [8.55, 6.42, 47.93], [3.61, 4.57, 47.92], [1.07, 9.35, 47.9], [5.84, 6.93, 47.69], [3.78, 8.89, 47.68], [0.98, 3.87, 47.72], [8.63, 2.07, 47.64], [1.38, 6.64, 47.47], [6.41, 4.24, 47.64], [3.28, 1.78, 47.65], [8.16, 9.13, 47.7], [9.67, 7.91, 46.69], [4.84, 3.04, 46.77], [7.29, 0.81, 46.35], [2.38, 0.28, 46.38], [2.33, 5.09, 46.37], [7.25, 5.72, 46.39], [9.74, 3.0, 46.07], [4.81, 7.89, 46.04], [8.19, 4.24, 45.18], [3.26, 6.63, 45.17], [6.35, 9.16, 45.17], [1.42, 1.71, 45.18], [3.76, 3.91, 45.08], [5.85, 2.04, 45.08], [8.68, 6.94, 45.08], [0.92, 8.85, 45.08], [3.63, 9.33, 44.78], [1.07, 4.41, 44.78], [5.98, 6.46, 44.78], [8.54, 1.54, 44.78], [7.26, 7.9, 43.7], [2.34, 7.9, 43.7], [2.34, 2.98, 43.7], [7.26, 2.97, 43.7], [0.22, 0.52, 43.7], [4.47, 5.43, 43.7], [9.39, 5.43, 43.7], [5.14, 0.52, 43.7], [1.05, 6.47, 42.62], [3.62, 1.54, 42.62], [8.55, 9.33, 42.62], [5.99, 4.41, 42.62], [0.93, 2.04, 42.31], [8.68, 3.91, 42.31], [5.84, 8.85, 42.32], [3.76, 6.94, 42.32], [6.34, 1.71, 42.22], [1.42, 9.16, 42.22], [8.18, 6.63, 42.22], [3.27, 4.24, 42.22], [4.8, 2.97, 41.37], [9.73, 7.9, 41.38], [2.34, 5.76, 41.04], [7.27, 5.12, 41.03], [7.27, 0.2, 41.04], [2.34, 0.83, 41.03], [4.8, 7.9, 40.7], [9.73, 2.98, 40.69], [3.27, 9.16, 39.85], [8.18, 1.71, 39.85], [1.42, 4.24, 39.85], [6.34, 6.63, 39.85], [8.68, 8.83, 39.76], [0.93, 6.96, 39.76], [3.76, 2.02, 39.75], [5.84, 3.93, 39.75], [8.55, 4.41, 39.45], [5.99, 9.33, 39.45], [1.05, 1.54, 39.45], [3.62, 6.46, 39.45], [2.34, 2.98, 38.37], [7.27, 2.98, 38.37], [7.26, 7.9, 38.37], [2.34, 7.9, 38.37], [5.14, 5.45, 38.37], [9.39, 0.5, 38.37], [4.47, 0.5, 38.37], [0.21, 5.45, 38.37], [5.98, 1.54, 37.29], [8.54, 6.46, 37.29], [3.63, 4.41, 37.29], [1.07, 9.33, 37.29], [5.85, 6.97, 36.98], [3.76, 8.83, 36.99], [0.92, 3.93, 36.99], [8.69, 2.02, 36.99], [1.42, 6.63, 36.89], [6.35, 4.24, 36.9], [3.26, 1.71, 36.9], [8.19, 9.16, 36.89], [9.72, 7.89, 36.06], [4.82, 2.98, 36.03], [7.25, 0.85, 35.71], [2.32, 0.19, 35.68], [2.38, 5.16, 35.68], [7.28, 5.72, 35.69], [9.76, 2.95, 35.35], [4.73, 7.85, 35.34], [8.23, 4.18, 34.52], [3.19, 6.64, 34.36], [6.27, 9.16, 34.65], [1.44, 1.67, 34.33], [3.82, 3.94, 34.36], [5.87, 2.06, 34.4], [8.71, 6.9, 34.51], [0.88, 8.81, 34.38], [3.57, 9.35, 34.12], [1.15, 4.34, 34.14], [5.95, 6.4, 34.14], [8.57, 1.49, 34.1], [7.23, 7.89, 33.21], [2.42, 7.94, 32.74], [2.51, 3.03, 33.05], [7.36, 2.93, 32.94], [0.18, 0.37, 33.06], [4.48, 5.53, 32.82], [9.54, 5.43, 33.04], [5.05, 0.55, 33.06], [0.99, 6.61, 31.76], [3.57, 1.56, 31.81], [8.44, 9.29, 31.94], [6.02, 4.33, 31.79], [8.79, 3.91, 31.67], [5.7, 8.75, 31.98], [3.76, 6.95, 31.51], [6.4, 1.6, 31.45], [1.3, 9.36, 31.4], [8.17, 6.54, 31.91], [3.25, 4.15, 31.39], [4.87, 2.9, 30.68], [9.49, 7.92, 30.73], [7.5, 5.26, 30.47], [6.79, 9.5, 30.46], [7.47, 7.54, 29.82]], "relaxed_positions_A": [[4.92, 4.92, 7.65], [2.46, 2.46, 8.07], [4.92, 4.92, 10.17], [2.46, 4.92, 10.21], [4.93, 2.46, 10.21], [2.46, 2.46, 12.44], [4.92, 4.92, 12.76], [2.46, 2.46, 15.52], [4.92, 4.92, 15.84], [2.46, 2.46, 18.08], [4.92, 2.46, 18.08], [2.46, 4.92, 18.08], [0.0, 0.0, 20.31], [2.46, 2.46, 20.63], [4.92, 4.92, 23.39], [2.46, 2.46, 23.71], [0.03, 9.84, 25.9], [2.45, 0.07, 26.21], [0.03, 2.46, 25.92], [2.31, 0.63, 29.55], [9.37, 9.74, 28.57], [4.92, 9.84, 7.65], [2.46, 7.38, 8.07], [4.92, 9.84, 10.17], [2.46, 9.84, 10.21], [4.93, 7.38, 10.21], [2.46, 7.38, 12.44], [4.92, 9.84, 12.76], [2.46, 7.38, 15.52], [4.92, 9.84, 15.84], [2.46, 7.38, 18.08], [4.92, 7.38, 18.08], [2.46, 9.84, 18.08], [0.0, 4.92, 20.31], [2.46, 7.38, 20.63], [4.92, 9.84, 23.39], [2.46, 7.38, 23.71], [0.07, 4.93, 25.97], [2.49, 4.86, 26.23], [0.1, 7.39, 25.82], [2.61, 5.84, 29.71], [9.44, 5.09, 28.55], [9.84, 4.92, 7.65], [7.39, 2.46, 8.07], [0.0, 4.92, 10.17], [7.38, 4.92, 10.21], [0.0, 2.46, 10.21], [7.38, 2.46, 12.44], [9.84, 4.92, 12.76], [7.38, 2.46, 15.52], [9.84, 4.92, 15.84], [7.38, 2.46, 18.08], [9.84, 2.46, 18.08], [7.38, 4.92, 18.08], [4.92, 0.0, 20.31], [7.38, 2.46, 20.63], [9.84, 4.92, 23.39], [7.38, 2.46, 23.71], [4.88, 0.03, 25.91], [7.37, 0.03, 25.74], [4.97, 2.47, 25.81], [7.55, 2.45, 27.86], [5.21, 0.39, 28.53], [9.84, 9.84, 7.65], [7.39, 7.38, 8.07], [0.0, 9.84, 10.17], [7.38, 9.84, 10.21], [0.0, 7.38, 10.21], [7.38, 7.38, 12.44], [9.84, 9.84, 12.76], [7.38, 7.38, 15.52], [9.84, 9.84, 15.84], [7.38, 7.38, 18.08], [9.84, 7.38, 18.08], [7.38, 9.84, 18.08], [4.92, 4.92, 20.31], [7.38, 7.38, 20.63], [9.84, 9.84, 23.39], [7.38, 7.38, 23.71], [4.92, 4.89, 25.88], [7.4, 4.88, 25.74], [4.79, 7.38, 26.0], [7.39, 7.38, 27.54], [5.41, 4.61, 28.65], [0.93, 1.75, 52.78], [1.96, 6.33, 51.49], [1.99, 0.39, 51.75], [4.88, 7.81, 51.29], [9.7, 2.73, 51.29], [2.87, 8.18, 52.22], [8.19, 1.41, 50.43], [1.48, 4.38, 50.67], [6.28, 6.44, 50.57], [0.7, 7.18, 50.17], [3.52, 1.07, 50.6], [4.98, 3.23, 49.77], [8.5, 4.16, 50.07], [5.84, 9.05, 50.0], [1.06, 1.52, 50.03], [3.55, 6.6, 50.12], [2.7, 2.96, 49.36], [7.09, 2.81, 49.21], [7.17, 7.67, 49.03], [2.26, 7.82, 48.76], [5.12, 5.26, 49.13], [9.37, 0.62, 48.88], [4.61, 0.53, 48.95], [0.09, 5.24, 49.03], [6.01, 1.47, 47.79], [8.53, 6.38, 47.89], [3.59, 4.52, 47.88], [1.05, 9.31, 47.85], [5.82, 6.89, 47.65], [3.76, 8.85, 47.64], [0.96, 3.82, 47.68], [8.61, 2.03, 47.59], [1.36, 6.59, 47.43], [6.39, 4.2, 47.59], [3.26, 1.74, 47.61], [8.14, 9.09, 47.66], [9.65, 7.87, 46.65], [4.82, 2.99, 46.73], [7.27, 0.77, 46.3], [2.36, 0.24, 46.33], [2.31, 5.05, 46.33], [7.23, 5.67, 46.34], [9.72, 2.96, 46.03], [4.79, 7.84, 45.99], [8.17, 4.2, 45.13], [3.24, 6.59, 45.13], [6.33, 9.12, 45.13], [1.4, 1.67, 45.13], [3.74, 3.87, 45.04], [5.83, 2.0, 45.04], [8.66, 6.9, 45.03], [0.9, 8.81, 45.03], [3.61, 9.29, 44.73], [1.05, 4.37, 44.73], [5.96, 6.42, 44.73], [8.52, 1.49, 44.73], [7.24, 7.86, 43.65], [2.32, 7.86, 43.65], [2.32, 2.93, 43.65], [7.24, 2.93, 43.65], [0.2, 0.48, 43.65], [4.45, 5.38, 43.65], [9.37, 5.38, 43.65], [5.12, 0.48, 43.65], [1.03, 6.42, 42.57], [3.6, 1.5, 42.57], [8.53, 9.29, 42.57], [5.97, 4.37, 42.57], [0.91, 2.0, 42.27], [8.66, 3.87, 42.27], [5.82, 8.81, 42.27], [3.74, 6.9, 42.27], [6.32, 1.67, 42.17], [1.4, 9.12, 42.18], [8.16, 6.59, 42.18], [3.25, 4.2, 42.17], [4.78, 2.93, 41.33], [9.7, 7.86, 41.34], [2.32, 5.71, 40.99], [7.25, 5.07, 40.99], [7.25, 0.15, 40.99], [2.32, 0.79, 40.99], [4.78, 7.85, 40.65], [9.71, 2.94, 40.64], [3.25, 9.12, 39.81], [8.16, 1.67, 39.8], [1.4, 4.2, 39.8], [6.32, 6.59, 39.81], [8.66, 8.79, 39.71], [0.91, 6.92, 39.71], [3.74, 1.98, 39.71], [5.82, 3.89, 39.71], [8.53, 4.37, 39.41], [5.97, 9.29, 39.41], [1.03, 1.5, 39.41], [3.6, 6.42, 39.41], [2.32, 2.93, 38.33], [7.25, 2.94, 38.33], [7.24, 7.86, 38.33], [2.32, 7.85, 38.33], [5.12, 5.4, 38.33], [9.37, 0.46, 38.33], [4.45, 0.46, 38.33], [0.19, 5.4, 38.33], [5.96, 1.5, 37.25], [8.52, 6.42, 37.25], [3.61, 4.37, 37.25], [1.05, 9.29, 37.25], [5.83, 6.92, 36.94], [3.74, 8.79, 36.94], [0.9, 3.89, 36.95], [8.67, 1.98, 36.95], [1.4, 6.59, 36.85], [6.33, 4.2, 36.85], [3.24, 1.67, 36.85], [8.17, 9.12, 36.85], [9.7, 7.85, 36.04], [4.8, 2.94, 36.01], [7.24, 0.81, 35.68], [2.31, 0.15, 35.66], [2.34, 5.1, 35.66], [7.25, 5.68, 35.67], [9.73, 2.9, 35.31], [4.72, 7.82, 35.32], [8.21, 4.15, 34.5], [3.18, 6.59, 34.39], [6.25, 9.14, 34.63], [1.42, 1.63, 34.32], [3.79, 3.9, 34.36], [5.86, 2.03, 34.38], [8.68, 6.87, 34.49], [0.88, 8.78, 34.39], [3.56, 9.3, 34.1], [1.12, 4.3, 34.12], [5.93, 6.38, 34.13], [8.55, 1.46, 34.08], [7.2, 7.85, 33.21], [2.37, 7.87, 32.81], [2.49, 3.0, 33.06], [7.34, 2.9, 32.94], [0.17, 0.32, 33.07], [4.46, 5.48, 32.87], [9.48, 5.38, 33.06], [5.04, 0.5, 33.06], [0.95, 6.56, 31.83], [3.58, 1.55, 31.83], [8.44, 9.22, 31.97], [5.99, 4.31, 31.83], [8.72, 3.9, 31.66], [5.73, 8.75, 31.96], [3.74, 6.93, 31.59], [6.38, 1.59, 31.46], [1.29, 9.26, 31.46], [8.15, 6.51, 31.93], [3.26, 4.14, 31.45], [4.85, 2.91, 30.73], [9.48, 7.85, 30.77], [7.46, 5.25, 30.52], [6.84, 9.5, 30.5], [7.49, 7.54, 29.86]], "largest_force_eV_per_A": 0.032}, "notes_on_the_results": {"known_limit": "Where our DFT code holds a lanthanide's 4f shell in the core, it uses pslibrary's PAW files with an added f projector. That projector was set by agreement with VASP, so a repeat in VASP isn't wholly independent. Our DFT code often warns that a k-mesh, which is shifted off Γ, lacks the crystal's symmetry. For 107 bulk crystals with that warning, the HSE06 gaps were within 0.1 eV of VASP's. Its effect on the slabs is untested. ", "warnings": ["Lu₂O₃'s bare levels, and so the dipole, are those of its partly filled plane, and may be far from a real surface's. So may the line-up, where the crystals hardly bond.", "The joined cell has rearranged, moving an atom of Ba in Ba₂HfS₄ by 2.3 Å and an atom of O in Lu₂O₃ by 1.9 Å, and another search could end elsewhere.", "The crystals have begun to react or mix, and the values include that. These atoms have lost at least half of their shortest bonds to their own crystal, and are bonded to the other: 2 Ba of Ba₂HfS₄ (from S to O).", "Alone, the slab of Lu₂O₃ has rearranged, moving an atom of O by 1.9 Å. Its bare levels are that slab's, and the work is measured against it."]}, "run_times": ["structure search with the learned potential PET-MAD and D3 (244 atoms): 968 s on 16 vCPUs (AMD EPYC).", "r²SCAN+rVV10 potentials and edges of a bulk crystal in our DFT code (7 atoms): 10 s on 16 vCPUs (AMD EPYC).", "HSE06 band edges of a bulk crystal in our DFT code (7 atoms): 9 s on 16 vCPUs (AMD EPYC).", "r²SCAN+rVV10 potentials and edges of a bulk crystal in our DFT code (40 atoms): 13 s on 16 vCPUs (AMD EPYC).", "HSE06 band edges of a bulk crystal in our DFT code (40 atoms): 102 s on 60 vCPUs (AMD EPYC).", "r²SCAN+rVV10 relaxation of a slab in our DFT code, 6 runs (160 to 244 atoms): 1,026 to 7,260 s each on 16 vCPUs (AMD EPYC, Intel Xeon).", "r²SCAN+rVV10 single point of a slab in our DFT code, 4 runs (160 to 244 atoms): 210 to 3,837 s each on 16 vCPUs (AMD EPYC, Intel Xeon).", "r²SCAN+rVV10 relaxation of a slab in our DFT code (84 atoms): 149 s on 16 vCPUs (Intel Xeon).", "r²SCAN+rVV10 single point of a slab in our DFT code (84 atoms): 58 s on 16 vCPUs (Intel Xeon)."]}